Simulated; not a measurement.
{"material": "R-3m Bi₄Se₃(0001) on R-3m RbNdO₂(0001)", "family": "metals on semiconductors and insulators", "design": {"substrate": "RbNdO2", "film": "Bi4Se3", "fit": 1}, "method": "One abrupt interface between two stoichiometric slabs in vacuum, at 0 K, with the film strained to the substrate. Indices are on the axes of each space group's standard setting. Each crystal was relaxed beforehand in r²SCAN+rVV10 in VASP. The learned potential PET-MAD ranked its faces and endings, and with D3 chose the arrangement, and but for magnetic metals and some other magnets set the film's thinning and inner displacements and each slab's far face, which DFT holds as they are. r²SCAN+rVV10 in our DFT code (PAW, 480 eV, dipole correction) relaxed up to 6 Å on each side of the interface, and the same atoms of each slab alone, for up to three pairs of endings. The values are those of the pair with the highest work of separation less the cost of its two cuts, which is the potential's less what the bare slabs gain in DFT. Band edges are those of the unstrained bulk crystals in HSE06, plus any spin–orbit shift from r²SCAN in VASP, lined up by the atoms' potentials in each slab's middle, and followed to the interface along any field there.", "check_against_measurements": {"summary": "The barriers were compared with published measurements on 249 pairs, whatever face was measured and with a pair's two barriers related by its measured gap, and were 0.45 eV off for electrons and 0.53 for holes (root mean square), with the largest misses on wide gaps. Their differences between two substrates under one metal beat predicting none, though for electrons only narrowly without the gaps of over 5 eV, but those between two metals on one substrate didn't: they were 0.44 eV off against 0.38, though 70% of those measured at 0.2 eV or more had the right sign. The works were compared with those of 62 pairs, mostly from liquid drops on ceramics or glass and then raised by 28% (the median by which the solid metals' calculated surface energies exceed their liquids' measured surface tensions), and were 0.76 J/m² too high on average, most of all on nitrides, SiC and diamond, and their differences were worse than predicting none (1.04 against 0.54 J/m²). The dipole is unchecked. Where two metals' barriers were calculated to differ by 0.65 eV or more, the measured difference was typically a third of that, so a ranking of metals is the calculation's, and may not hold in real contacts. The 25 electron barriers that were calculated at 0.6 eV or less, with 1.5 eV or more for holes, were 0.5 eV too low on average. About a fifth of the library was added after this comparison: most of its magnets, ordered alloys and semimetals, every crystal of over 24 atoms, and those with Pr, Nd or a noble gas. Eleven electron barriers with those metals, seven of them Cr's, were then 0.77 eV off, or 0.43 without Cr on BN, which was 2.2 eV too low. Three more were stopped unfinished.", "properties": {"electron barrier": {"bar": "missed, with an error in a change of substrate of 0.63 eV, against a bar of 0.40 and 1.31 for predicting no change", "least_change_taken_as_resolved": "0.65 eV"}, "hole barrier": {"bar": "missed, with an error in a change of substrate of 0.80 eV, against a bar of 0.40 and 1.71 for predicting no change", "least_change_taken_as_resolved": "0.8 eV"}}, "failed": {"a barrier's change between two metals on one substrate": "an error of 0.44 eV, against a bar of 0.40 and 0.38 for predicting no change", "work of separation": "an error in a change of 1.04 J/m², against a bar of 0.45 and 0.54 for predicting no change"}}, "known_limit": "Against measurements of liquid metals on crystals with a gap, this method's works of separation did worse than predicting no change. They are those of ideal, clean faces, and can be many times the measured ones, above all on diamond, SiC and nitrides.", "warnings": ["The 4f electrons of Nd are held in the core, as for a trivalent atom, by pslibrary's PAW files with an added f projector that was set by agreement with VASP.", "In real RbNdO₂, 4f levels can lie inside this gap, which may then be narrower by half an eV or more, and neither code has them.", "Nothing tests how far the two crystals would react in time, or whether this interface could be grown. Other faces, endings or oxygen contents can give very different values."], "caution": "Some of these results are doubtful; see the notes after them.", "substrate": {"formula": "RbNdO2", "space_group": "R-3m", "lattice_lengths_A": [3.634, 3.634, 19.558], "face": "(0001)", "cells_in_the_ending": 2, "outer_planes_before_relaxing": "Rb, O₂ at 2.1 Å", "on_the_relaxed_bare_face": "each element's outermost atom lies at a depth of 0.0 Å for Rb, 1.7 Å for O and 2.9 Å for Nd", "hse06_gap_eV": 4.79, "r2scan_rvv10_gap_without_spin_orbit_coupling_eV": 3.8, "spin_orbit_coupling_included": true, "bare_ionisation_energy_eV": 2.49, "bare_electron_affinity_eV": -2.3}, "film": {"formula": "Bi4Se3", "space_group": "R-3m", "lattice_lengths_A": [4.275, 4.275, 40.73], "face": "(0001)", "cells_in_the_ending": 1, "outer_planes_before_relaxing": "Se, Bi at 1.5 Å", "on_the_relaxed_bare_face": "each element's outermost atom lies at a depth of 0.0 Å for Se and 1.5 Å for Bi", "note": "The lattice lengths are the unstrained crystal's, and the bare levels the strained film's.", "bare_work_function_eV": 4.72}, "fit": "3 cells of Bi₄Se₃(0001) on 4 of RbNdO₂(0001), with [1-100] along [1-210], in 45.7 Å² and 69 atoms; the film is strained by −1.8% and −1.8% in the plane and +3.5% along its normal", "values": {"electron_barrier_eV": 4.06, "hole_barrier_eV": 0.73, "work_of_separation_J_per_m2": 0.34, "shortest_distance_across_A": 3.52, "interface_dipole_eV": 2.97}, "standard_errors": {}, "definitions": {"electron_barrier_eV": "The substrate's conduction edge less the Fermi level.", "hole_barrier_eV": "The Fermi level less the substrate's valence edge.", "work_of_separation_J_per_m2": "The energy to part the interface into two relaxed slabs, with the film still strained.", "shortest_distance_across_A": "The shortest distance between an atom of the substrate and one of the film.", "interface_dipole_eV": "How far joining raises the film's levels against the substrate's, from where a common vacuum level puts them."}, "search": ["the learned potential PET-MAD, with D3's dispersion, relaxed 32 placings of 2 pairs of endings, and has a work of separation of 0.65 J/m² for this one", "RbNdO₂(0001) is made neutral by a partly filled outer plane, and ends, before relaxing and in 2 cells of its face, in Rb, O₂ at 2.1 Å", "Bi₄Se₃ ends, before relaxing and in one cell of its face, in Se, Bi at 1.5 Å", "the potential has no spin, and was given La in place of Nd"], "other_endings": ["in the same DFT with Bi₄Se₃ ending in Bi, Bi at 1.7 Å, which ranks 0.06 J/m² behind: electron barrier 4.05 eV, hole barrier 0.74 eV, dipole +2.50 eV and work of separation 0.28 J/m², with a bare work function of 4.25 eV for Bi₄Se₃ and Bi–Rb nearest across (its joined cell's furthest atom, of Rb, moved 0.30 Å; less sure, for states deep in a bare slab's gap)"], "bonding": "shortest distance across 3.52 Å (Se–Rb, the film's atom first); contacts within 1.17 times their covalent radii and 0.7 Å of both atoms' shortest: Se–Rb 4.4 per nm² at 3.52 Å", "structure": {"cell_A": [[-7.268, 0.0, 0.0], [3.634, -6.294, 0.0], [0.0, 0.0, 48.0]], "symbols": "Rb O O Nd Nd O O Rb Rb O O Nd Nd O O Rb Rb O O Nd Nd O O Rb Rb O O Nd Nd O O Rb Rb O O Nd Nd O O Rb Rb O O Nd Nd O O Rb Bi Bi Se Bi Se Bi Se Bi Bi Se Bi Se Bi Se Bi Bi Se Bi Se Bi Se", "substrate_atoms": 48, "positions_from_the_learned_potential_A": [[-2.02, -3.27, 7.24], [-3.58, -4.17, 9.23], [-0.12, -4.26, 9.03], [-0.01, -2.1, 10.18], [-1.84, -5.25, 10.44], [-1.78, -3.12, 11.62], [-0.07, -0.04, 11.53], [-0.0, -4.2, 13.59], [-3.63, -4.2, 13.59], [-1.82, -5.25, 15.66], [-0.0, -2.1, 15.66], [1.82, -3.15, 16.85], [-1.82, -3.15, 16.85], [0.0, -4.2, 18.04], [-3.63, -4.2, 18.04], [-0.0, -2.1, 20.11], [-1.82, -5.25, 20.11], [-1.85, -3.17, 22.02], [-5.39, -3.11, 22.12], [-3.64, -4.2, 23.49], [0.01, -4.19, 23.24], [-0.05, -2.13, 24.4], [-1.71, -5.19, 24.58], [-1.61, -2.99, 26.49], [-3.84, -0.12, 7.24], [-5.4, -1.02, 9.23], [-1.93, -1.11, 9.03], [1.81, -5.25, 10.18], [-3.65, -2.1, 10.44], [0.04, -6.27, 11.62], [1.75, -3.19, 11.53], [-1.82, -1.05, 13.59], [-5.45, -1.05, 13.59], [-3.63, -2.1, 15.66], [1.82, -5.25, 15.66], [-0.0, -0.0, 16.85], [-3.63, -0.0, 16.85], [-1.82, -1.05, 18.04], [-5.45, -1.05, 18.04], [1.82, -5.25, 20.11], [-3.63, -2.1, 20.11], [-3.66, -0.02, 22.02], [-3.57, -6.26, 22.11], [-5.45, -1.05, 23.49], [-1.81, -1.05, 23.23], [1.77, -5.28, 24.4], [-3.53, -2.04, 24.56], [0.25, -6.2, 26.51], [-4.36, -2.52, 40.76], [-3.15, -4.62, 38.97], [-5.56, -0.41, 36.24], [-4.35, -2.51, 34.7], [0.51, -2.52, 32.78], [-5.57, -0.45, 30.9], [-4.31, -2.5, 29.34], [-0.72, -4.61, 40.76], [-3.15, -0.42, 38.97], [-1.93, -2.51, 36.24], [-0.72, -4.61, 34.7], [-3.14, -4.62, 32.78], [-1.94, -2.49, 30.95], [-0.72, -4.61, 29.45], [-0.72, -0.42, 40.76], [0.49, -2.52, 38.97], [1.71, -4.61, 36.24], [-0.72, -0.42, 34.7], [-3.15, -0.4, 32.76], [1.74, -4.61, 30.9], [-0.75, -0.44, 29.34]], "relaxed_positions_A": [[-2.02, -3.27, 7.24], [-3.58, -4.17, 9.23], [-0.12, -4.26, 9.03], [-0.01, -2.1, 10.18], [-1.84, -5.25, 10.44], [-1.78, -3.12, 11.62], [-0.07, -0.04, 11.53], [0.0, -4.2, 13.59], [-3.63, -4.2, 13.59], [-1.82, -5.25, 15.66], [0.0, -2.1, 15.66], [1.82, -3.15, 16.85], [-1.82, -3.15, 16.85], [0.0, -4.2, 18.04], [-3.63, -4.2, 18.04], [0.0, -2.1, 20.11], [-1.82, -5.25, 20.11], [-1.85, -3.17, 22.11], [-5.39, -3.11, 22.2], [-3.63, -4.2, 23.48], [0.02, -4.19, 23.28], [-0.06, -2.13, 24.43], [-1.71, -5.19, 24.58], [-1.67, -3.03, 26.42], [-3.84, -0.12, 7.24], [-5.4, -1.02, 9.23], [-1.93, -1.11, 9.03], [1.81, -5.25, 10.18], [-3.65, -2.1, 10.44], [0.04, -6.27, 11.62], [1.75, -3.19, 11.53], [-1.82, -1.05, 13.59], [-5.45, -1.05, 13.59], [-3.63, -2.1, 15.66], [1.82, -5.25, 15.66], [0.0, 0.0, 16.85], [-3.63, 0.0, 16.85], [-1.82, -1.05, 18.04], [-5.45, -1.05, 18.04], [1.82, -5.25, 20.11], [-3.63, -2.1, 20.11], [-3.67, -0.02, 22.11], [-3.57, -6.26, 22.2], [-5.45, -1.05, 23.48], [-1.8, -1.04, 23.26], [1.76, -5.28, 24.43], [-3.53, -2.04, 24.57], [0.19, -6.23, 26.43], [-4.37, -2.52, 40.72], [-3.15, -4.62, 38.93], [-5.57, -0.42, 36.2], [-4.36, -2.52, 34.66], [0.5, -2.52, 32.76], [-5.58, -0.44, 30.88], [-4.33, -2.51, 29.34], [-0.73, -4.62, 40.72], [-3.15, -0.42, 38.93], [-1.94, -2.52, 36.2], [-0.73, -4.62, 34.66], [-3.14, -4.62, 32.77], [-1.95, -2.49, 30.92], [-0.72, -4.61, 29.42], [-0.73, -0.42, 40.72], [0.48, -2.52, 38.93], [1.7, -4.61, 36.2], [-0.73, -0.42, 34.66], [-3.16, -0.4, 32.76], [1.72, -4.62, 30.89], [-0.74, -0.43, 29.33]], "largest_force_eV_per_A": 0.024}, "notes_on_the_results": {"warnings": ["Alone, the slab of RbNdO₂ has states deep in its gap, as a face that isn't fully reconstructed does. Its bare levels, the dipole and the work may therefore be far from a real surface's, and so may the line-up where the crystals hardly bond.", "Bi₄Se₃ has few states at its Fermi level, which its faces, strain or doping can therefore move, and it's calculated without spin–orbit coupling."]}, "run_times": ["structure search with the learned potential PET-MAD and D3 (69 atoms): 141 s on 16 vCPUs (AMD EPYC).", "r²SCAN+rVV10 potentials and edges of a bulk crystal in our DFT code (4 atoms): 4 s on 16 vCPUs (AMD EPYC).", "HSE06 band edges of a bulk crystal in our DFT code (4 atoms): 22 s on 16 vCPUs (AMD EPYC).", "r²SCAN+rVV10 relaxation of a slab in our DFT code, 4 runs (21 to 69 atoms): 26 to 480 s each on 16 vCPUs (AMD EPYC).", "r²SCAN+rVV10 single point of a slab in our DFT code, 2 runs (69 atoms): 513 to 668 s each on 60 vCPUs (Intel Xeon).", "r²SCAN+rVV10 relaxation of a slab in our DFT code (48 atoms): 231 s on 16 vCPUs (AMD EPYC).", "r²SCAN+rVV10 single point of a slab in our DFT code, 3 runs (21 to 48 atoms): 39 to 149 s each on 16 vCPUs (AMD EPYC)."]}